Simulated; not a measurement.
{"formula": "Zr6CoS2", "space_group": "Pnnm", "property": "orbital make-up of the electronic states", "method": {"name": "r²SCAN, with Löwdin's projections of the states", "program": "our DFT code", "known_error": "In our tests on 61 crystals, our DFT code and VASP agreed within 0.05 eV on a centre and 1 point on a share nine times in ten, but another choice of orbitals often changes a share by 10 to 60% of itself, and typically moves a centre by 0.1 eV, or by 0.3 for an early metal's d and 0.7 for a metal's p."}, "notes": ["Our DFT code projects the states on free atoms' orbitals, made orthogonal by Löwdin's method, and our own script averages over energy, so counts and shares are approximate.", "A shell's centre is the mean energy of the middle 80% of its filled states, over all its element's atoms, and its marks are the means around their 10% and 90% points. Its count includes its share of the bonds, so a formally empty shell has one too.", "Energies are from the Fermi level, and states are counted down to −12 eV, or −17 for Zr 4d and S 3p. A shell may have gaps between its marks, so its centre is a mean and needn't be a level. Weight in a distant band can pull a mark far out, and the centre too.", "Densities of states are of both spins, and are converged to about 5%, except beside narrow peaks and in dips. Those at the Fermi level are averaged over about 0.1 eV, so beside a steep edge they take in its tail.", "The rest of the states lies in shells that aren't named, such as most elements' outer s, or in no orbital, as between the atoms. Most metals' empty p shells aren't projected on, so their neighbours' counts and shares take in part of that weight."], "values": {"filled_shells": {"Zr 4d": {"electrons_per_atom": 3.1, "centre_eV": -1.89, "lower_mark_eV": -5.6, "upper_mark_eV": -0.4}, "Co 3d": {"electrons_per_atom": 7.9, "centre_eV": -2.02, "lower_mark_eV": -2.7, "upper_mark_eV": -0.8}, "S 3p": {"electrons_per_atom": 4.5, "centre_eV": -5.72, "lower_mark_eV": -6.7, "upper_mark_eV": -3.6}}, "states_at_the_fermi_level_per_eV_per_atom": 0.8, "mean_states_per_eV_per_atom_in_ranges_from_the_fermi_level": {"−1.5 to 0 eV": 0.9, "−0.3 to 0 eV": 0.67, "0 to 0.3 eV": 0.87, "0 to 1.5 eV": 0.75}, "shares_at_the_fermi_level_percent": {"Zr 4d": 74, "Co 3d": 12, "S 3p": 2, "the rest": 12}, "states_at_the_fermi_level_per_eV_per_atom_of_its_element": {"Zr 4d": 0.89, "Co 3d": 0.84, "S 3p": 0.086}}, "structure": {"cell": {"a": 12.795, "b": 15.513, "c": 3.44}, "sites": [["Zr", "4g", 0.0219, 0.103, 0], ["Zr", "4g", 0.0906, 0.5801, 0], ["Zr", "4g", 0.3047, 0.7044, 0], ["Zr", "4g", 0.3279, 0.4846, 0], ["Zr", "4g", 0.3823, 0.9128, 0], ["Zr", "4g", 0.4131, 0.2517, 0], ["Co", "4g", 0.2598, 0.0924, 0], ["S", "4g", 0.0628, 0.2868, 0], ["S", "4g", 0.1897, 0.8489, 0]], "relaxed_in": "r²SCAN", "starting_structure": "a guess, made by putting other elements into another crystal's structure, and relaxing or resizing it with learned potentials"}, "ground_state": {"method": "r²SCAN", "program": "our DFT code", "energy_above_hull_meV_per_atom": 0, "magnetic_order": "none"}, "notes_on_the_results": {"notes": ["Within 1.5 eV of the Fermi level the density of states, per eV and atom and averaged over about 0.1 eV, is highest (1.15) at −0.75 eV. It stays above half of that from −2.78 to +0.68 eV, which reaches beyond those 1.5 eV. Within 1.5 eV of the Fermi level it is lowest (0.56) at +0.75 eV."]}, "run_times": {"this_property": ["Our DFT code, r²SCAN single point with density of states (36 atoms, 90 k-points, 570-point k-mesh for the density of states): 6.5 min on 16 vCPUs (Intel Xeon)."]}}